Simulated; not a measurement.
{"series": "Reactions of SiCl(CH3)3 in the gas: abstraction at Si–Cl", "what_changes": "the other molecule", "about": "These values are gathered from the members' own records, and the series may have further members that aren't given here. A pair of members is compared in the methods that have both. The methods disagree on it if two put it in opposite orders, each by more than any stated margin, and it's otherwise too close to tell if one is within that margin. Signs are counted likewise. A percentage is null where the mean size is within the margin. Agreement between methods doesn't show that they're right.", "quantities": [{"quantity": "the reaction's enthalpy at 298 K, in kJ/mol", "methods_and_checks": ["Single points in def2-TZVPD in PySCF, on ωB97X-D3(BJ) structures (or in a few cases ωB97X-V's) that the learned potential OrbMol-v2 proposed, with harmonic thermal terms. Each is one reaction of free molecules in the gas, which was listed by rule, and the pair may react faster in another way. Against measurements on small molecules, ωB97M-V missed three of our five marks. Its reaction enthalpies are off by 7 kJ/mol on average (8%) in 27 cases with no transition metal, which passed, and by 20 (24%) in 14 with one, which missed. Its 16 rates of abstraction are off threefold on average, which passed. Its 12 other rates are off twentyfold, and their changes between like cases by 106%, which missed. The worst are its only two of transition metals: Ti(NMe2)4 with NH3 is ten million times too slow, for no known reason, and Fe(CO)4 with H2, which changes spin, 20,000 times too fast. Its 20 activation energies are off by 7 kJ/mol (42%), which missed. In that order CCSD(T), which lacks that Ti case, is off by 6%, 16%, elevenfold, eightfold and 21%. Four more cases have no calculated rate. Nearly all the rates are of silanes and germanes, and none is of Mo, W, Ru, Rh or Ir, nor of an exchange between centres, a silylation, an addition to an oxo or a transfer of O."], "members": [{"member": "SiCl(CH3)3 + CH3 → Si(CH3)3 + CH3Cl", "ωB97M-V": 148.6, "PW6B95-D3(BJ)": 135.3, "PBE0-D3(BJ)": 133.3, "r²SCAN-D4": 147.6}, {"member": "SiCl(CH3)3 + GeH3 → Si(CH3)3 + GeH3Cl", "ωB97M-V": 95.4, "PW6B95-D3(BJ)": 81.0, "PBE0-D3(BJ)": 79.0, "r²SCAN-D4": 81.6}, {"member": "SiCl(CH3)3 + H → Si(CH3)3 + HCl", "ωB97M-V": 72.2, "PW6B95-D3(BJ)": 61.4, "PBE0-D3(BJ)": 61.2, "r²SCAN-D4": 56.5}, {"member": "SiCl(CH3)3 + SiCl3 → Si(CH3)3 + SiCl4", "ωB97M-V": 39.3, "PW6B95-D3(BJ)": 40.0, "PBE0-D3(BJ)": 37.7, "r²SCAN-D4": 39.4}, {"member": "SiCl(CH3)3 + SiH3 → Si(CH3)3 + SiH3Cl", "ωB97M-V": 41.8, "PW6B95-D3(BJ)": 35.4, "PBE0-D3(BJ)": 37.1, "r²SCAN-D4": 39.1}], "agreement": {"margin": 4.0, "all methods": {"on_each_member's_sign": {"agree": 5, "disagree": 0}, "on_each_pair's_order": {"agree": 9, "disagree": 0, "too_close_to_tell": 1}}, "PW6B95-D3(BJ) against ωB97M-V": {"on_each_member's_sign": {"agree": 5, "disagree": 0}, "on_each_pair's_order": {"agree": 9, "disagree": 0, "too_close_to_tell": 1}, "mean_difference": -8.84, "mean_absolute_difference_as_percent_of_the_mean_size": 11.5, "mean_absolute_difference_in_changes_between_members_as_percent_of_their_mean_size": 13.6}, "PBE0-D3(BJ) against ωB97M-V": {"on_each_member's_sign": {"agree": 5, "disagree": 0}, "on_each_pair's_order": {"agree": 9, "disagree": 0, "too_close_to_tell": 1}, "mean_difference": -9.8, "mean_absolute_difference_as_percent_of_the_mean_size": 12.3, "mean_absolute_difference_in_changes_between_members_as_percent_of_their_mean_size": 14.8}, "r²SCAN-D4 against ωB97M-V": {"on_each_member's_sign": {"agree": 5, "disagree": 0}, "on_each_pair's_order": {"agree": 9, "disagree": 0, "too_close_to_tell": 1}, "mean_difference": -6.62, "mean_absolute_difference_as_percent_of_the_mean_size": 8.4, "mean_absolute_difference_in_changes_between_members_as_percent_of_their_mean_size": 16.3}}}, {"quantity": "the enthalpy of the fastest path's highest saddle over the free reactants at 298 K, in kJ/mol", "methods_and_checks": ["Single points in def2-TZVPD in PySCF, on ωB97X-D3(BJ) structures (or in a few cases ωB97X-V's) that the learned potential OrbMol-v2 proposed, with harmonic thermal terms. Each is one reaction of free molecules in the gas, which was listed by rule, and the pair may react faster in another way. Against measurements on small molecules, ωB97M-V missed three of our five marks. Its reaction enthalpies are off by 7 kJ/mol on average (8%) in 27 cases with no transition metal, which passed, and by 20 (24%) in 14 with one, which missed. Its 16 rates of abstraction are off threefold on average, which passed. Its 12 other rates are off twentyfold, and their changes between like cases by 106%, which missed. The worst are its only two of transition metals: Ti(NMe2)4 with NH3 is ten million times too slow, for no known reason, and Fe(CO)4 with H2, which changes spin, 20,000 times too fast. Its 20 activation energies are off by 7 kJ/mol (42%), which missed. In that order CCSD(T), which lacks that Ti case, is off by 6%, 16%, elevenfold, eightfold and 21%. Four more cases have no calculated rate. Nearly all the rates are of silanes and germanes, and none is of Mo, W, Ru, Rh or Ir, nor of an exchange between centres, a silylation, an addition to an oxo or a transfer of O."], "members": [{"member": "SiCl(CH3)3 + CH3 → Si(CH3)3 + CH3Cl", "ωB97M-V": 167.4, "PW6B95-D3(BJ)": 147.1, "PBE0-D3(BJ)": 142.4, "r²SCAN-D4": 145.9}, {"member": "SiCl(CH3)3 + GeH3 → Si(CH3)3 + GeH3Cl", "ωB97M-V": 118.0, "PW6B95-D3(BJ)": 99.3, "PBE0-D3(BJ)": 97.7, "r²SCAN-D4": 100.7}, {"member": "SiCl(CH3)3 + H → Si(CH3)3 + HCl", "ωB97M-V": 84.0, "PW6B95-D3(BJ)": 68.5, "PBE0-D3(BJ)": 69.4, "r²SCAN-D4": 56.6}, {"member": "SiCl(CH3)3 + SiCl3 → Si(CH3)3 + SiCl4", "ωB97M-V": 88.6, "PW6B95-D3(BJ)": 78.6, "PBE0-D3(BJ)": 75.3, "r²SCAN-D4": 82.5}, {"member": "SiCl(CH3)3 + SiH3 → Si(CH3)3 + SiH3Cl", "ωB97M-V": 93.0, "PW6B95-D3(BJ)": 78.5, "PBE0-D3(BJ)": 77.4, "r²SCAN-D4": 82.0}], "agreement": {"margin": 4.0, "all methods": {"on_each_member's_sign": {"agree": 5, "disagree": 0}, "on_each_pair's_order": {"agree": 9, "disagree": 0, "too_close_to_tell": 1}}, "PW6B95-D3(BJ) against ωB97M-V": {"on_each_member's_sign": {"agree": 5, "disagree": 0}, "on_each_pair's_order": {"agree": 9, "disagree": 0, "too_close_to_tell": 1}, "mean_difference": -15.8, "mean_absolute_difference_as_percent_of_the_mean_size": 14.3, "mean_absolute_difference_in_changes_between_members_as_percent_of_their_mean_size": 12.6}, "PBE0-D3(BJ) against ωB97M-V": {"on_each_member's_sign": {"agree": 5, "disagree": 0}, "on_each_pair's_order": {"agree": 9, "disagree": 0, "too_close_to_tell": 1}, "mean_difference": -17.8, "mean_absolute_difference_as_percent_of_the_mean_size": 16.1, "mean_absolute_difference_in_changes_between_members_as_percent_of_their_mean_size": 14.8}, "r²SCAN-D4 against ωB97M-V": {"on_each_member's_sign": {"agree": 5, "disagree": 0}, "on_each_pair's_order": {"agree": 9, "disagree": 0, "too_close_to_tell": 1}, "mean_difference": -16.7, "mean_absolute_difference_as_percent_of_the_mean_size": 15.1, "mean_absolute_difference_in_changes_between_members_as_percent_of_their_mean_size": 27.1}}}]}